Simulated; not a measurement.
{"formula": "Ca2Ir3Ga5", "space_group": "Ibam", "property": "Bader charges", "method": {"name": "r²SCAN, with Bader's analysis of the density", "program": "our DFT code", "known_error": "In our tests on over 100 crystals, our DFT code's and VASP's mean charges of an element differed by 0.01 e in the median, and by about 0.3 e at most, in perchlorates, where our DFT code's match a calculation with all the electrons."}, "notes": ["Sites are numbered by element in the order of the structure's list, and are given only where an element's atoms differ by 0.05 e or more.", "A Bader charge is not an oxidation state: in a salt it's usually smaller, and in an alloy it also counts how the atoms share the space.", "Our own script averages the atoms' charges, and gives any maximum of the density on a bond between two like atoms of a non-metal or metalloid to those atoms.", "Electrons between the atoms, as in an electride, count as an atom's unless the density has a maximum there.", "The values leave out spin–orbit coupling."], "values": {"mean_charges_e": {"Ca": 1.4, "Ir": -1.33, "Ga": 0.24}, "charges_of_unlike_sites_e": {"Ir1": -1.13, "Ir2": -1.43, "Ga1": 0.43, "Ga2": 0.18, "Ga3": 0.2}, "mean_basin_volumes_Å3": {"Ca": 13.1, "Ir": 24.5, "Ga": 16.1}}, "structure": {"cell": {"a": 9.736, "b": 12.756, "c": 5.809}, "sites": [["Ca", "8j", 0.2289, 0.3543, 0], ["Ir", "4a", 0, 0, 0.25], ["Ir", "8j", 0.0827, 0.6497, 0], ["Ga", "4b", 0.5, 0, 0.25], ["Ga", "8g", 0, 0.2027, 0.25], ["Ga", "8j", 0.182, 0.0828, 0]], "relaxed_in": "r²SCAN", "starting_structure": "a guess, made by putting other elements into another crystal's structure, and relaxing or resizing it with learned potentials"}, "ground_state": {"method": "r²SCAN", "program": "our DFT code", "energy_above_hull_meV_per_atom": 0, "magnetic_order": "none"}, "run_times": {"this_property": ["Our DFT code, r²SCAN single point with Bader charges (20 atoms, 288 k-points): 26 s on 16 vCPUs (AMD EPYC)."]}}